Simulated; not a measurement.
{"material": "amorphous Sb₂₅As₁₄Ge₁₂S₂₉.₉Te₁₉.₁", "family": "chalcogenide glasses", "design": {"Ge": 12, "As": 14, "Sb": 25, "Si": 0, "Ga": 0, "chalcogens": {"S": 61, "Te": 39}}, "nominal_atomic_percent": {"Sb": 25, "As": 14, "Ge": 12, "S": 29.89, "Te": 19.11}, "method": "One small cell of this glass, which a learned potential quenched from the melt. r²SCAN-D3 in the DFT code relaxed the atoms without spin, in a cell whose volume the potential had set, and HSE06 was run on the result. A gap lies between a cell's highest filled and lowest empty levels at Γ. The gap without tail states leaves about four orbitals per hundred atoms out of each band. The formation energy is from the elements' crystals, with no correction. The quench is many orders of magnitude faster than any real melt's, and the glass has no hydrogen or pores, so a deposited film may be denser or lighter. This composition may crystallise or unmix when it is really melted. In tests r²SCAN-D3 lowered the potential's resting cells by 20 to 75 meV/atom, so the potential's structures are approximate.", "check_against_measurements": "None of these values has been checked against measurements.", "atoms_in_the_cell": {"As": 11, "Ge": 9, "S": 23, "Sb": 19, "Te": 15}, "shows_crystalline_order": false, "formation_energy_ev_per_atom": -0.094, "r2scan_gap_ev": 0.855, "r2scan_gap_without_tail_states_ev": 1.422, "hse06_gap_ev": 1.182, "hse06_gap_without_tail_states_ev": 1.811, "relaxation": {"converged": true, "steps": 11, "energy_change_ev": -1.81, "largest_force_left_ev_per_angstrom": 0.044}, "structure_from_the_learned_potential": {"cubic_cell_side_angstrom": 13.197, "positions_angstrom": {"As": [[3.547, 2.259, 4.772], [4.737, 11.939, 2.823], [1.747, 6.029, 4.362], [3.648, 3.543, 1.167], [2.137, 2.397, 2.703], [7.304, 3.299, 7.264], [0.468, 7.118, 6.189], [4.302, 9.475, 2.95], [6.259, 10.589, 8.203], [4.919, 10.955, 10.242], [5.926, 12.606, 6.702]], "Ge": [[0.64, 6.655, 10.621], [2.141, 5.224, 0.149], [8.396, 11.265, 9.109], [3.2, 4.56, 5.663], [9.786, 9.4, 4.74], [2.916, 12.551, 1.28], [6.458, 4.347, 3.878], [7.82, 0.888, 7.338], [8.919, 8.37, 10.449]], "S": [[0.428, 1.859, 5.81], [6.43, 5.235, 1.819], [12.062, 5.843, 9.574], [3.352, 7.104, 0.173], [8.698, 4.264, 4.084], [8.758, 10.507, 11.174], [2.449, 4.376, 7.756], [10.855, 1.602, 2.742], [2.002, 7.963, 9.398], [9.509, 0.667, 12.65], [10.221, 11.234, 3.369], [11.227, 7.976, 3.524], [9.738, 4.183, 0.453], [1.81, 4.794, 11.167], [3.133, 11.267, 8.903], [9.981, 10.581, 7.785], [9.027, 7.051, 12.266], [7.038, 11.353, 5.185], [4.692, 1.414, 9.032], [9.704, 0.504, 6.214], [8.348, 0.298, 9.46], [5.66, 2.242, 3.895], [5.982, 8.85, 0.011]], "Sb": [[6.58, 6.652, 12.155], [8.803, 2.147, 1.375], [8.634, 12.964, 4.115], [11.887, 13.191, 1.219], [9.126, 6.779, 7.017], [11.373, 6.194, 5.163], [8.823, 5.866, 2.162], [1.996, 8.717, 1.423], [0.116, 4.087, 3.494], [10.852, 2.221, 11.271], [0.156, 3.422, 7.701], [5.494, 3.742, 9.231], [1.079, 10.193, 9.843], [1.872, 0.061, 6.832], [8.015, 9.664, 1.059], [1.195, 1.263, 9.421], [0.711, 9.467, 4.823], [11.009, 8.171, 8.734], [5.741, 0.436, 11.036]], "Te": [[5.436, 5.89, 5.717], [0.917, 12.582, 3.019], [2.492, 10.717, 12.696], [12.969, 5.728, 1.164], [7.419, 8.443, 3.614], [6.714, 12.265, 1.139], [13.078, 11.21, 6.922], [6.63, 7.514, 9.39], [6.981, 3.261, 11.505], [9.512, 4.258, 8.264], [13.146, 2.047, 12.926], [11.872, 0.153, 9.535], [12.728, 8.121, 12.489], [3.421, 1.381, 12.759], [3.478, 9.767, 5.41]]}}, "structure_relaxed_by_dft": {"cubic_cell_side_angstrom": 13.197, "positions_angstrom": {"As": [[3.6, 2.322, 4.76], [4.859, 11.98, 2.989], [1.805, 6.028, 4.379], [3.716, 3.469, 1.107], [2.184, 2.455, 2.731], [7.393, 3.35, 7.244], [0.565, 7.001, 6.304], [4.454, 9.509, 3.009], [6.12, 10.756, 8.077], [4.962, 11.04, 10.221], [5.886, 12.841, 6.723]], "Ge": [[0.588, 6.694, 10.606], [2.089, 5.117, 0.171], [8.322, 11.195, 9.0], [3.301, 4.616, 5.675], [9.417, 9.659, 4.932], [2.932, 12.405, 1.373], [6.568, 4.354, 3.875], [7.842, 0.98, 7.44], [8.79, 8.223, 10.398]], "S": [[0.534, 1.718, 5.673], [6.593, 5.09, 1.743], [12.04, 5.803, 9.621], [3.22, 7.055, 0.368], [8.793, 4.174, 4.117], [8.606, 10.379, 11.077], [2.657, 4.249, 7.775], [10.889, 1.384, 2.7], [2.011, 8.043, 9.503], [9.446, 0.674, 12.646], [10.038, 11.37, 3.521], [11.153, 8.509, 3.797], [9.928, 4.098, 0.505], [1.771, 4.857, 11.167], [3.085, 11.364, 8.96], [10.002, 10.514, 7.804], [8.783, 6.994, 12.285], [6.971, 11.59, 5.162], [4.759, 1.398, 9.12], [9.706, 0.605, 6.283], [8.364, 0.228, 9.528], [5.698, 2.292, 3.897], [5.88, 9.048, 13.043]], "Sb": [[6.305, 6.725, 12.151], [8.867, 2.102, 1.387], [8.59, 0.027, 4.163], [11.837, 12.955, 1.094], [9.302, 6.731, 6.946], [11.457, 6.433, 5.049], [8.981, 5.676, 2.109], [1.43, 8.549, 1.148], [0.206, 4.038, 3.607], [10.879, 2.201, 11.294], [0.295, 3.426, 7.452], [5.591, 3.813, 9.222], [1.059, 10.276, 9.91], [1.968, 0.044, 6.905], [7.887, 9.722, 0.99], [1.101, 1.342, 9.368], [0.948, 9.298, 4.919], [10.981, 8.115, 8.812], [5.945, 0.456, 11.033]], "Te": [[5.537, 5.951, 5.628], [0.798, 12.289, 2.882], [2.667, 10.598, 12.672], [12.987, 5.594, 1.291], [6.933, 8.616, 3.414], [6.689, 12.32, 1.181], [0.053, 11.096, 6.986], [6.505, 7.375, 9.357], [6.995, 3.452, 11.532], [9.684, 4.194, 8.09], [13.189, 1.79, 12.892], [11.703, 0.254, 9.394], [12.614, 8.265, 12.336], [3.435, 1.236, 12.826], [3.697, 9.621, 5.519]]}}, "run_times": ["a learned potential's quench at 0.5 K/ps in LAMMPS, 4 melts to a run, 4 runs (399 to 401 atoms): 7,356 to 7,564 s each on 4 vCPUs (AMD EPYC).", "a learned potential's quench of 6 small cells in LAMMPS (77 atoms): 243 s on 4 vCPUs (AMD EPYC).", "r²SCAN-D3 relaxation, 6 runs (77 to 81 atoms): 142 to 279 s each on 16 vCPUs (AMD EPYC, Intel Xeon).", "r²SCAN-D3 single point, 6 runs (77 to 81 atoms): 8 to 13 s each on 16 vCPUs (AMD EPYC, Intel Xeon).", "HSE06 single point, 6 runs (77 to 81 atoms): 26 to 48 s each on 16 vCPUs (AMD EPYC, Intel Xeon)."]}